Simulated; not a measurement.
{"series": "Interstitials diffusing along the coincidence interface of tetragonal WSi2(110) with Si-terminated 3C-SiC(111)", "what_changes": "the moving element", "about": "These values are gathered from the members' own records, and the series may have further members that aren't given here. A pair of members is compared in the methods that have both. The methods disagree on it if two put it in opposite orders, each by more than any stated margin, and it's otherwise too close to tell if one is within that margin. Signs are counted likewise. A percentage is null where the mean size is within the margin. Agreement between methods doesn't show that they're right.", "quantities": [{"quantity": "migration barrier in the easiest direction, in eV", "methods_and_checks": ["r²SCAN forms and saddles in the DFT code, from a learned potential's search, with the other methods as single points on those structures, scaled to their own lattices. They're at 0 K, with one defect in a small periodic cell. Each migration barrier counts from the lowest state in its own cell, so an interface that binds the mover can have a higher one than the crystal and still carry more. A migration barrier leaves out the cost of forming the defect. Antisites weren't sought beside a guest, while one of the host's own defects stands for any small group that was found with that atom less or more. Guests weren't tried inside the liner or cap. This sort missed its lab check, of activation energies along wires' interfaces. Differences between liners or caps were off by 0.39 eV, or 128% of their measured size. Real liners and caps are often amorphous, and ours are crystals."], "members": [{"member": "C as an interstitial", "r²SCAN": 2.31, "PBEsol": 1.96, "RPBE": 2.05}, {"member": "N as an interstitial", "r²SCAN": 1.97, "PBEsol": 1.68, "RPBE": 1.77}, {"member": "O as an interstitial", "r²SCAN": 2.25, "PBEsol": 1.9, "RPBE": 1.97}, {"member": "the Si interstitial", "r²SCAN": 1.03, "PBEsol": 1.02, "RPBE": 0.96}], "agreement": {"margin": 0.05, "all methods": {"on_each_member's_sign": {"agree": 4, "disagree": 0}, "on_each_pair's_order": {"agree": 6, "disagree": 0}}, "PBEsol against r²SCAN": {"on_each_member's_sign": {"agree": 4, "disagree": 0}, "on_each_pair's_order": {"agree": 6, "disagree": 0}, "mean_difference": -0.25, "mean_absolute_difference_as_percent_of_the_mean_size": 13.2, "mean_absolute_difference_in_changes_between_members_as_percent_of_their_mean_size": 26.2}, "RPBE against r²SCAN": {"on_each_member's_sign": {"agree": 4, "disagree": 0}, "on_each_pair's_order": {"agree": 6, "disagree": 0}, "mean_difference": -0.203, "mean_absolute_difference_as_percent_of_the_mean_size": 10.7, "mean_absolute_difference_in_changes_between_members_as_percent_of_their_mean_size": 16.7}}}, {"quantity": "segregation energy of the lowest state, in eV (negative where it's bound)", "methods_and_checks": ["r²SCAN forms and saddles in the DFT code, from a learned potential's search, with the other methods as single points on those structures, scaled to their own lattices. They're at 0 K, with one defect in a small periodic cell. Each migration barrier counts from the lowest state in its own cell, so an interface that binds the mover can have a higher one than the crystal and still carry more. A migration barrier leaves out the cost of forming the defect. Antisites weren't sought beside a guest, while one of the host's own defects stands for any small group that was found with that atom less or more. Guests weren't tried inside the liner or cap. This sort missed its lab check, of activation energies along wires' interfaces. Differences between liners or caps were off by 0.39 eV, or 128% of their measured size. Real liners and caps are often amorphous, and ours are crystals. The perfect crystal's energy, from which a segregation energy counts, is corrected to a cell of 432 sites, by a method's own change there, or else by that of r²SCAN (or RPBE, for RPBE+D4). In MoSi2 and WSi2 a defect's energy can converge slowly with the cell's size. So a weak binding's sign may differ at a lower coverage. "], "members": [{"member": "C as an interstitial", "r²SCAN": -4.63, "PBEsol": -3.92, "RPBE": -3.93}, {"member": "N as an interstitial", "r²SCAN": -4.16, "PBEsol": -3.55, "RPBE": -3.57}, {"member": "O as an interstitial", "r²SCAN": -4.72, "PBEsol": -4.14, "RPBE": -4.09}, {"member": "the Si interstitial", "r²SCAN": -3.55, "PBEsol": -3.44, "RPBE": -3.34}], "agreement": {"margin": 0.05, "all methods": {"on_each_member's_sign": {"agree": 4, "disagree": 0}, "on_each_pair's_order": {"agree": 6, "disagree": 0}}, "PBEsol against r²SCAN": {"on_each_member's_sign": {"agree": 4, "disagree": 0}, "on_each_pair's_order": {"agree": 6, "disagree": 0}, "mean_difference": 0.503, "mean_absolute_difference_as_percent_of_the_mean_size": 11.8, "mean_absolute_difference_in_changes_between_members_as_percent_of_their_mean_size": 46.0}, "RPBE against r²SCAN": {"on_each_member's_sign": {"agree": 4, "disagree": 0}, "on_each_pair's_order": {"agree": 6, "disagree": 0}, "mean_difference": 0.532, "mean_absolute_difference_as_percent_of_the_mean_size": 12.5, "mean_absolute_difference_in_changes_between_members_as_percent_of_their_mean_size": 37.9}}}, {"quantity": "migration barrier in the easiest direction less the perfect crystal's, in eV", "methods_and_checks": ["r²SCAN forms and saddles in the DFT code, from a learned potential's search, with the other methods as single points on those structures, scaled to their own lattices. They're at 0 K, with one defect in a small periodic cell. Each migration barrier counts from the lowest state in its own cell, so an interface that binds the mover can have a higher one than the crystal and still carry more. A migration barrier leaves out the cost of forming the defect. Antisites weren't sought beside a guest, while one of the host's own defects stands for any small group that was found with that atom less or more. Guests weren't tried inside the liner or cap. This sort missed its lab check, of activation energies along wires' interfaces. Differences between liners or caps were off by 0.39 eV, or 128% of their measured size. Real liners and caps are often amorphous, and ours are crystals."], "members": [{"member": "C as an interstitial", "r²SCAN": 1.42, "PBEsol": 1.03, "RPBE": 1.25}, {"member": "N as an interstitial", "r²SCAN": 1.08, "PBEsol": 0.82, "RPBE": 0.96}, {"member": "O as an interstitial", "r²SCAN": 1.3, "PBEsol": 0.94, "RPBE": 1.1}, {"member": "the Si interstitial", "r²SCAN": 0.59, "PBEsol": 0.58, "RPBE": 0.55}], "agreement": {"margin": 0.05, "all methods": {"on_each_member's_sign": {"agree": 4, "disagree": 0}, "on_each_pair's_order": {"agree": 6, "disagree": 0}}, "PBEsol against r²SCAN": {"on_each_member's_sign": {"agree": 4, "disagree": 0}, "on_each_pair's_order": {"agree": 6, "disagree": 0}, "mean_difference": -0.255, "mean_absolute_difference_as_percent_of_the_mean_size": 23.2, "mean_absolute_difference_in_changes_between_members_as_percent_of_their_mean_size": 45.8}, "RPBE against r²SCAN": {"on_each_member's_sign": {"agree": 4, "disagree": 0}, "on_each_pair's_order": {"agree": 6, "disagree": 0}, "mean_difference": -0.132, "mean_absolute_difference_as_percent_of_the_mean_size": 12.1, "mean_absolute_difference_in_changes_between_members_as_percent_of_their_mean_size": 19.6}}}, {"quantity": "activation energy of that mover's dilute flux in the easiest direction less the perfect crystal's, in eV (with the segregation energy counted)", "methods_and_checks": ["r²SCAN forms and saddles in the DFT code, from a learned potential's search, with the other methods as single points on those structures, scaled to their own lattices. They're at 0 K, with one defect in a small periodic cell. Each migration barrier counts from the lowest state in its own cell, so an interface that binds the mover can have a higher one than the crystal and still carry more. A migration barrier leaves out the cost of forming the defect. Antisites weren't sought beside a guest, while one of the host's own defects stands for any small group that was found with that atom less or more. Guests weren't tried inside the liner or cap. This sort missed its lab check, of activation energies along wires' interfaces. Differences between liners or caps were off by 0.39 eV, or 128% of their measured size. Real liners and caps are often amorphous, and ours are crystals. The perfect crystal's energy, from which a segregation energy counts, is corrected to a cell of 432 sites, by a method's own change there, or else by that of r²SCAN (or RPBE, for RPBE+D4). In MoSi2 and WSi2 a defect's energy can converge slowly with the cell's size. So a weak binding's sign may differ at a lower coverage. "], "members": [{"member": "C as an interstitial", "r²SCAN": -3.2, "PBEsol": -2.89, "RPBE": -2.68}, {"member": "N as an interstitial", "r²SCAN": -3.08, "PBEsol": -2.73, "RPBE": -2.61}, {"member": "O as an interstitial", "r²SCAN": -3.42, "PBEsol": -3.2, "RPBE": -2.99}, {"member": "the Si interstitial", "r²SCAN": -2.96, "PBEsol": -2.86, "RPBE": -2.79}], "agreement": {"margin": 0.05, "all methods": {"on_each_member's_sign": {"agree": 4, "disagree": 0}, "on_each_pair's_order": {"agree": 4, "disagree": 2}}, "PBEsol against r²SCAN": {"on_each_member's_sign": {"agree": 4, "disagree": 0}, "on_each_pair's_order": {"agree": 4, "disagree": 1, "too_close_to_tell": 1}, "mean_difference": 0.245, "mean_absolute_difference_as_percent_of_the_mean_size": 7.7, "mean_absolute_difference_in_changes_between_members_as_percent_of_their_mean_size": 56.0}, "RPBE against r²SCAN": {"on_each_member's_sign": {"agree": 4, "disagree": 0}, "on_each_pair's_order": {"agree": 4, "disagree": 2}, "mean_difference": 0.397, "mean_absolute_difference_as_percent_of_the_mean_size": 12.6, "mean_absolute_difference_in_changes_between_members_as_percent_of_their_mean_size": 72.7}}}]}